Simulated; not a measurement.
{"formula": "KTe6", "space_group": "C2/c", "property": "plasma frequency and Fermi velocity", "method": {"name": "r²SCAN+rVV10", "program": "The DFT code and BoltzTraP2 26.3.1", "known_error": "In our tests on 28 metals, its plasma frequencies missed the measured ones by 13% in the median and were mostly too high, most of all in the magnets Fe and FeSn, at 1.7 and 2.6 times the measured."}, "notes": ["BoltzTraP2 interpolated the bands from 2464 irreducible k-points. The sums over the Fermi surface are at 300 K, without spin–orbit coupling. The plasma frequency is Drude's, unscreened. All electrons are taken to have one mean free path λ, which isn't calculated. Correlations that make electrons heavier are left out."], "caution": "Some of these results are doubtful; see the notes after them.", "structure": {"cell": {"a": 11.289, "b": 7.364, "c": 12.462, "beta": 110.44}, "sites": [["K", "4e", 0, 0.1288, 0.25], ["Te", "8f", 0.0749, 0.1995, 0.5584], ["Te", "8f", 0.1875, 0.4522, 0.0948], ["Te", "8f", 0.2079, 0.4837, 0.8497]], "relaxed_in": "r²SCAN+rVV10", "starting_structure": "a guess, made by putting other elements into another crystal's structure, and relaxing or resizing it with learned potentials"}, "values": {"plasma_frequency_eV": 4.21, "rms_fermi_velocity_1e5_m_per_s": 13.5, "resistivity_times_mean_free_path_1e-16_ohm_m2": 37.6, "lowest_plasma_frequency_eV": 0.25, "highest_plasma_frequency_eV": 7.27, "resistivity_times_mean_free_path_along_best_axis_1e-16_ohm_m2": 12.6, "resistivity_times_mean_free_path_along_worst_axis_1e-16_ohm_m2": null}, "ground_state": {"method": "r²SCAN+rVV10", "program": "dft", "energy_above_hull_meV_per_atom": 7, "magnetic_order": "none"}, "notes_on_the_results": {"notes": ["The plasma frequency is 7.27 eV along c, 0.53 along b and 0.25 normal to the bc plane, with a root mean square of 4.21. On their own k-mesh, these sums have 0.13 states per eV and atom at the Fermi level.", "The resistivity times λ is 12.6 × 10⁻¹⁶ Ω m² along c, 1900 along b and 8800 normal to the bc plane, with a harmonic mean of 37.6. A product of over 999 isn't given as a value, since it is only rough, and the k-mesh's noise can make it far too low.", "Its free electrons move almost only along one direction. Such a metal often opens a gap by a Peierls distortion, which needs a larger cell or less symmetry than the relaxation allows."]}, "run_times": {"this_property": ["r²SCAN+rVV10 single point with band energies, 10 runs (14 atoms, 96 k-points): from 27 s (bands at 50 k-points) to 2.1 min (bands at 1,232 k-points) on 16 vCPUs (Intel Xeon), summing to 13 min.", "BoltzTraP2, band interpolation and Boltzmann transport, 5 runs (14 atoms, 3 bands): from 3 s (50 irreducible k-points) to 28 s (2,464 irreducible k-points) on 4 vCPUs (AMD EPYC), summing to 41 s.", "Together these used 3.5 vCPU-hours."]}}